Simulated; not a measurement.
{"material": "amorphous Si₇₇Y₂₃ oxide", "family": "silicate, aluminate and oxynitride glasses", "design": {"Al": 0, "Mg": 0, "Sr": 0, "La": 0, "Y": 23, "Sc": 0, "Ta": 0, "Ti": 0, "nitrogen": 0}, "nominal_atomic_percent": {"Si": 26.69, "Y": 7.97, "O": 65.34}, "method": "One small cell of this glass, which a learned potential quenched from the melt. r²SCAN in the DFT code relaxed the atoms without spin, in a cell whose volume the potential had set, and HSE06 was run on the result. A gap lies between a cell's highest filled and lowest empty levels at Γ, so tail and defect states count. The formation energy is from the elements' crystals and O₂ and N₂ molecules, with no correction. The quench is many orders of magnitude faster than any real melt's, and the glass has no hydrogen or pores, so a deposited film may be denser or lighter. This composition may crystallise or unmix when it is really melted.", "check_against_measurements": "None of these values has been checked against measurements.", "atoms_in_the_cell": {"O": 51, "Si": 21, "Y": 6}, "shows_crystalline_order": false, "formation_energy_ev_per_atom": -3.085, "r2scan_gap_ev": 4.673, "hse06_gap_ev": 5.766, "relaxation": {"converged": true, "steps": 7, "energy_change_ev": -0.119, "largest_force_left_ev_per_angstrom": 0.048}, "structure_from_the_learned_potential": {"cubic_cell_side_angstrom": 10.443, "positions_angstrom": {"O": [[9.471, 0.866, 1.168], [5.216, 3.174, 10.315], [7.206, 5.267, 1.275], [7.197, 5.611, 6.389], [9.063, 7.218, 5.281], [6.656, 3.878, 3.438], [9.302, 4.232, 2.627], [9.621, 5.613, 7.421], [3.036, 2.183, 0.879], [9.521, 4.699, 5.09], [1.718, 1.637, 5.816], [7.942, 7.531, 9.702], [4.525, 8.062, 6.081], [1.937, 8.728, 5.444], [2.665, 6.382, 8.468], [4.195, 4.198, 2.275], [2.074, 8.95, 8.571], [5.654, 8.427, 0.439], [0.073, 9.101, 2.287], [6.858, 9.399, 6.182], [8.062, 1.954, 5.542], [0.233, 7.157, 9.266], [1.199, 4.197, 8.511], [1.536, 0.109, 0.551], [8.325, 0.583, 7.661], [2.993, 4.658, 0.036], [6.85, 2.775, 7.89], [6.808, 0.301, 0.829], [9.773, 9.367, 10.117], [7.652, 2.715, 1.324], [9.534, 2.943, 7.514], [4.619, 4.566, 4.954], [9.113, 8.597, 7.637], [9.2, 4.324, 9.668], [4.782, 2.084, 3.779], [3.869, 4.104, 7.97], [10.26, 1.441, 3.965], [0.719, 6.066, 3.327], [3.978, 10.052, 4.614], [5.797, 6.136, 9.167], [2.366, 1.212, 3.307], [7.85, 0.778, 3.215], [2.311, 7.429, 0.422], [4.586, 10.336, 2.22], [1.184, 3.574, 3.878], [4.602, 0.117, 7.194], [4.316, 0.222, 10.193], [3.401, 7.525, 3.595], [9.17, 10.002, 5.311], [2.624, 1.389, 8.81], [5.841, 8.543, 8.336]], "Si": [[6.305, 7.619, 9.589], [3.921, 0.749, 3.443], [5.364, 9.993, 0.839], [3.443, 8.516, 4.838], [7.728, 4.114, 2.235], [10.022, 4.304, 8.308], [0.038, 10.034, 0.978], [8.18, 2.143, 7.173], [2.767, 0.887, 10.344], [1.314, 1.986, 4.313], [8.826, 0.982, 4.49], [5.441, 9.202, 6.939], [5.061, 3.705, 3.689], [2.656, 4.795, 8.825], [10.4, 4.663, 3.745], [9.385, 8.124, 9.19], [8.365, 9.686, 6.735], [3.937, 3.512, 0.777], [7.962, 1.145, 1.62], [1.839, 7.566, 9.329], [8.766, 5.826, 6.034]], "Y": [[2.601, 6.24, 2.087], [4.785, 2.048, 8.378], [5.124, 5.671, 6.753], [7.109, 4.424, 9.788], [0.13, 8.186, 4.206], [2.312, 10.426, 7.065]]}}, "structure_relaxed_by_dft": {"cubic_cell_side_angstrom": 10.443, "positions_angstrom": {"O": [[9.475, 0.898, 1.162], [5.221, 3.153, 10.267], [7.2, 5.247, 1.306], [7.211, 5.635, 6.325], [9.122, 7.221, 5.298], [6.694, 3.867, 3.475], [9.308, 4.184, 2.619], [9.607, 5.566, 7.413], [3.079, 2.157, 0.938], [9.527, 4.69, 5.066], [1.708, 1.634, 5.811], [7.928, 7.568, 9.689], [4.505, 8.048, 6.098], [1.946, 8.793, 5.486], [2.645, 6.369, 8.511], [4.252, 4.178, 2.254], [2.078, 8.934, 8.625], [5.644, 8.414, 0.443], [0.078, 9.158, 2.311], [6.826, 9.383, 6.18], [8.074, 2.008, 5.51], [0.198, 7.154, 9.259], [1.202, 4.17, 8.525], [1.545, 0.117, 0.556], [8.222, 0.621, 7.645], [3.011, 4.626, 0.04], [6.845, 2.852, 7.838], [6.813, 0.279, 0.829], [9.795, 9.381, 10.132], [7.61, 2.698, 1.339], [9.549, 2.921, 7.488], [4.606, 4.534, 4.924], [9.114, 8.67, 7.659], [9.204, 4.291, 9.666], [4.806, 2.058, 3.756], [3.875, 4.119, 7.955], [10.261, 1.448, 3.948], [0.716, 6.043, 3.301], [4.038, 10.032, 4.6], [5.815, 6.159, 9.133], [2.381, 1.179, 3.33], [7.852, 0.767, 3.214], [2.245, 7.386, 0.468], [4.569, 10.315, 2.198], [1.211, 3.563, 3.855], [4.546, 0.124, 7.173], [4.321, 0.209, 10.176], [3.345, 7.516, 3.644], [9.164, 10.049, 5.343], [2.644, 1.449, 8.851], [5.812, 8.595, 8.35]], "Si": [[6.295, 7.64, 9.568], [3.936, 0.724, 3.436], [5.364, 9.984, 0.827], [3.428, 8.538, 4.859], [7.737, 4.089, 2.243], [10.024, 4.271, 8.315], [0.038, 10.061, 0.991], [8.165, 2.181, 7.141], [2.786, 0.899, 10.368], [1.318, 1.977, 4.306], [8.826, 1.005, 4.484], [5.403, 9.217, 6.935], [5.1, 3.672, 3.679], [2.656, 4.779, 8.828], [10.406, 4.635, 3.725], [9.373, 8.152, 9.197], [8.322, 9.716, 6.736], [3.966, 3.489, 0.767], [7.958, 1.139, 1.622], [1.805, 7.543, 9.359], [8.799, 5.821, 6.017]], "Y": [[2.632, 6.192, 2.108], [4.804, 2.074, 8.339], [5.163, 5.668, 6.694], [7.118, 4.45, 9.806], [0.179, 8.155, 4.187], [2.222, 0.016, 7.146]]}}, "run_times": ["a learned potential's quench at 7 K/ps in LAMMPS, 4 melts to a run, 4 runs (401 atoms): 3,022 to 4,786 s each on 4 vCPUs (AMD EPYC).", "a learned potential's quench of 6 small cells in LAMMPS (78 atoms): 164 s on 4 vCPUs (AMD EPYC).", "r²SCAN relaxation, 6 runs (78 atoms): 27 to 89 s each on 16 vCPUs (AMD EPYC, Intel Xeon).", "r²SCAN single point, 6 runs (78 atoms): 6 to 11 s each on 16 vCPUs (AMD EPYC, Intel Xeon).", "HSE06 single point, 6 runs (78 atoms): 12 to 35 s each on 16 vCPUs (AMD EPYC, Intel Xeon)."]}